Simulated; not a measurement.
{"series": "Selective deposition: each precursor on a layer of PhPO₃H₂ [phenylphosphonic acid] on bare TiN(100)", "what_changes": "the precursor", "about": "These values are gathered from the members' own records, and the series may have further members that aren't given here. A pair of members is compared in the methods that have both. The methods disagree on it if two put it in opposite orders, each by more than any stated margin, and it's otherwise too close to tell if one is within that margin. Signs are counted likewise. A percentage is null where the mean size is within the margin. Agreement between methods doesn't show that they're right.", "quantities": [{"quantity": "the whole precursor's adsorption energy on the full layer, in eV", "methods_and_checks": ["Plane-wave PAW DFT on slabs in the DFT code. Learned potentials proposed the structures, r²SCAN+rVV10 converged them, and any other method is a single point on those. Energies have no zero-point terms. Each member has the fastest of its searched reactions, by transition-state theory at 250 °C and 10 Pa, so the sort can change along the series. A product can fall back until its by-product leaves, or until a further step uses it up, which is assumed to take a second. An H atom that splits off an arriving molecule on a metal is assumed not to return. The layer is one packing in a small periodic cell, on an ideal slab, and a missing molecule repeats in every cell. A real layer has a range of gaps, and boundaries and dirt, and can spread aside to make room. A co-reactant can also change it, as by hydrolysing a silane's remaining ligands. So these numbers don't say whether a real film grows. No barrier in a layer has been checked against a measurement. Forty cases on layers were searched again, from another seed and with twice the effort. In r²SCAN+rVV10, 76 bound states moved by 0.06 eV on average (5% of the binding), and three were lower by 0.2 to 0.9 eV. 126 reactions' tops moved by 0.15 eV (13% of their mean distance from the gas's level): 12 were lower by 0.2 to 1.3 eV, and 14 higher by 0.2 to 1.0. So the fastest rate at 250 °C moved over a hundredfold on 17 of 75 faces. Both searches share their potentials and their rules for sites, and can miss the same path. These are calculated steps on ideal slabs, and no forecast of whether or where a film grows, even where the methods agree. A rule that we built on such steps called 22 of 50 published cases of selective deposition rightly (44%), where always saying “no selectivity” gets 25."], "members": [{"member": "MoCl₅ [molybdenum pentachloride]", "note": "It's held by a transfer of charge, with no bond, and so this depends on its coverage.", "r²SCAN+rVV10": -1.94, "rev-vdW-DF2": -1.49, "optB88-vdW": -1.75}, {"member": "MoO₂Cl₂ [dichlorodioxomolybdenum]", "note": "It's held by a transfer of charge, with no bond, and so this depends on its coverage.", "r²SCAN+rVV10": -0.86, "rev-vdW-DF2": -0.69, "optB88-vdW": -0.88}, {"member": "Ru(EtCp)₂ [bis(ethylcyclopentadienyl)ruthenium]", "r²SCAN+rVV10": -0.74, "rev-vdW-DF2": -0.67, "optB88-vdW": -0.97}]}, {"quantity": "the energy of the fastest reaction's top on the full layer, from the reactants, in eV", "methods_and_checks": ["Plane-wave PAW DFT on slabs in the DFT code. Learned potentials proposed the structures, r²SCAN+rVV10 converged them, and any other method is a single point on those. Energies have no zero-point terms. Each member has the fastest of its searched reactions, by transition-state theory at 250 °C and 10 Pa, so the sort can change along the series. A product can fall back until its by-product leaves, or until a further step uses it up, which is assumed to take a second. An H atom that splits off an arriving molecule on a metal is assumed not to return. The layer is one packing in a small periodic cell, on an ideal slab, and a missing molecule repeats in every cell. A real layer has a range of gaps, and boundaries and dirt, and can spread aside to make room. A co-reactant can also change it, as by hydrolysing a silane's remaining ligands. So these numbers don't say whether a real film grows. No barrier in a layer has been checked against a measurement. Forty cases on layers were searched again, from another seed and with twice the effort. In r²SCAN+rVV10, 76 bound states moved by 0.06 eV on average (5% of the binding), and three were lower by 0.2 to 0.9 eV. 126 reactions' tops moved by 0.15 eV (13% of their mean distance from the gas's level): 12 were lower by 0.2 to 1.3 eV, and 14 higher by 0.2 to 1.0. So the fastest rate at 250 °C moved over a hundredfold on 17 of 75 faces. Both searches share their potentials and their rules for sites, and can miss the same path. These are calculated steps on ideal slabs, and no forecast of whether or where a film grows, even where the methods agree. A rule that we built on such steps called 22 of 50 published cases of selective deposition rightly (44%), where always saying “no selectivity” gets 25."], "members": [{"member": "MoCl₅ [molybdenum pentachloride]", "note": "MoCl₅ → MoCl₄* + Cl*. Its top is a constrained structure, and no saddle. Its product has a MoCl₄ with no bond to the face or the layer. Whether that would stay wasn't calculated.", "r²SCAN+rVV10": -0.5, "rev-vdW-DF2": 0.28, "optB88-vdW": -0.04}, {"member": "MoO₂Cl₂ [dichlorodioxomolybdenum]", "note": "MoO₂Cl₂ → MoO₂Cl* + Cl*. Its top is a constrained structure, and no saddle.", "r²SCAN+rVV10": 0.59, "rev-vdW-DF2": 0.96, "optB88-vdW": 0.76}, {"member": "Ru(EtCp)₂ [bis(ethylcyclopentadienyl)ruthenium]", "note": "Ru(EtCp)₂ → C₁₄H₁₇Ru* + H*, by C–H scission, on the face's metal atoms. Its top is a constrained structure, and no saddle.", "r²SCAN+rVV10": 2.94, "rev-vdW-DF2": 3.15, "optB88-vdW": 2.82}]}, {"quantity": "the whole precursor's adsorption energy on the layer with one molecule missing, in eV", "methods_and_checks": ["Plane-wave PAW DFT on slabs in the DFT code. Learned potentials proposed the structures, r²SCAN+rVV10 converged them, and any other method is a single point on those. Energies have no zero-point terms. Each member has the fastest of its searched reactions, by transition-state theory at 250 °C and 10 Pa, so the sort can change along the series. A product can fall back until its by-product leaves, or until a further step uses it up, which is assumed to take a second. An H atom that splits off an arriving molecule on a metal is assumed not to return. The layer is one packing in a small periodic cell, on an ideal slab, and a missing molecule repeats in every cell. A real layer has a range of gaps, and boundaries and dirt, and can spread aside to make room. A co-reactant can also change it, as by hydrolysing a silane's remaining ligands. So these numbers don't say whether a real film grows. No barrier in a layer has been checked against a measurement. Forty cases on layers were searched again, from another seed and with twice the effort. In r²SCAN+rVV10, 76 bound states moved by 0.06 eV on average (5% of the binding), and three were lower by 0.2 to 0.9 eV. 126 reactions' tops moved by 0.15 eV (13% of their mean distance from the gas's level): 12 were lower by 0.2 to 1.3 eV, and 14 higher by 0.2 to 1.0. So the fastest rate at 250 °C moved over a hundredfold on 17 of 75 faces. Both searches share their potentials and their rules for sites, and can miss the same path. These are calculated steps on ideal slabs, and no forecast of whether or where a film grows, even where the methods agree. A rule that we built on such steps called 22 of 50 published cases of selective deposition rightly (44%), where always saying “no selectivity” gets 25."], "members": [{"member": "MoCl₅ [molybdenum pentachloride]", "note": "It's held by a transfer of charge, with no bond, and so this depends on its coverage.", "r²SCAN+rVV10": -2.16, "rev-vdW-DF2": -1.66, "optB88-vdW": -1.96}, {"member": "MoO₂Cl₂ [dichlorodioxomolybdenum]", "note": "It binds more strongly beyond a barrier to its entry. It's held by a transfer of charge, with no bond, and so this depends on its coverage.", "r²SCAN+rVV10": -0.97, "rev-vdW-DF2": -0.78, "optB88-vdW": -1.03}, {"member": "Ru(EtCp)₂ [bis(ethylcyclopentadienyl)ruthenium]", "r²SCAN+rVV10": -0.71, "rev-vdW-DF2": -0.62, "optB88-vdW": -0.94}]}, {"quantity": "the energy of the fastest reaction's top on the layer with one molecule missing, from the reactants, in eV", "methods_and_checks": ["Plane-wave PAW DFT on slabs in the DFT code. Learned potentials proposed the structures, r²SCAN+rVV10 converged them, and any other method is a single point on those. Energies have no zero-point terms. Each member has the fastest of its searched reactions, by transition-state theory at 250 °C and 10 Pa, so the sort can change along the series. A product can fall back until its by-product leaves, or until a further step uses it up, which is assumed to take a second. An H atom that splits off an arriving molecule on a metal is assumed not to return. The layer is one packing in a small periodic cell, on an ideal slab, and a missing molecule repeats in every cell. A real layer has a range of gaps, and boundaries and dirt, and can spread aside to make room. A co-reactant can also change it, as by hydrolysing a silane's remaining ligands. So these numbers don't say whether a real film grows. No barrier in a layer has been checked against a measurement. Forty cases on layers were searched again, from another seed and with twice the effort. In r²SCAN+rVV10, 76 bound states moved by 0.06 eV on average (5% of the binding), and three were lower by 0.2 to 0.9 eV. 126 reactions' tops moved by 0.15 eV (13% of their mean distance from the gas's level): 12 were lower by 0.2 to 1.3 eV, and 14 higher by 0.2 to 1.0. So the fastest rate at 250 °C moved over a hundredfold on 17 of 75 faces. Both searches share their potentials and their rules for sites, and can miss the same path. These are calculated steps on ideal slabs, and no forecast of whether or where a film grows, even where the methods agree. A rule that we built on such steps called 22 of 50 published cases of selective deposition rightly (44%), where always saying “no selectivity” gets 25."], "members": [{"member": "MoCl₅ [molybdenum pentachloride]", "note": "MoCl₅ → MoCl₄* + Cl*. Its top is a constrained structure, and no saddle. Its product has a MoCl₄ with no bond to the face or the layer. Whether that would stay wasn't calculated.", "r²SCAN+rVV10": -1.53, "rev-vdW-DF2": -0.88, "optB88-vdW": -1.28}, {"member": "MoO₂Cl₂ [dichlorodioxomolybdenum]", "note": "MoO₂Cl₂ → MoO₂Cl₂*, between the inhibitors. Its top is a constrained structure, and no saddle.", "r²SCAN+rVV10": -0.63, "rev-vdW-DF2": -0.41, "optB88-vdW": -0.69}, {"member": "Ru(EtCp)₂ [bis(ethylcyclopentadienyl)ruthenium]", "note": "[C₆H₅O₃P]H* + Ru(EtCp)₂ → [C₆H₅O₃P]Ru(EtCp)* + EtCpH, where the inhibitor's group is in square brackets. It rises to its products."}]}]}